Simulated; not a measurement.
{"formula": "FrAg3F6", "space_group": "P1", "property": "band gap", "method": {"name": "HSE06, without phonons or spin–orbit coupling, but for the values that name the coupling", "program": "dft", "known_error": "We have no test on such magnets, and in our tests on 44 magnetic insulators of 3d metals HSE06 missed the measured gap by 0.7 eV on average."}, "notes": ["Whether the gap is direct is judged in the zone of the magnetic cell, which is twice as large as the crystal's primitive cell and folds its bands.", "That is with the moments along c, and is only an estimate, since a magnet's band edges may be other states in the two methods.", "The remaining notes are on the crystal's structure and ground state.", "Nearly all the compounds of Fr from which the hull is built are copies of like elements' compounds, so a missing competing phase is likelier than usual.", "r²SCAN can choose the wrong magnetic order, or give one to a crystal that really has none."], "values": {"band_gap_eV": 2.23, "gap_type": "direct", "least_direct_gap_eV": 2.23, "band_gap_with_spin_orbit_eV": 2.19, "sizes_of_the_largest_moments_within_atomic_spheres_μB": {"Ag": 0.57, "F": 0.11}}, "structure": {"cell": {"a": 6.138, "b": 6.111, "c": 6.243, "alpha": 118.23, "beta": 92.95, "gamma": 116.47}, "sites": [["Fr", "1a", 0, 0, 0], ["Ag", "1a", 0.2735, 0.5139, 0.7625], ["Ag", "1a", 0.3953, 0.8655, 0.4014], ["Ag", "1a", 0.7604, 0.5165, 0.2646], ["F", "1a", 0.0215, 0.5213, 0.514], ["F", "1a", 0.1356, 0.0666, 0.5137], ["F", "1a", 0.4697, 0.9651, 0.0588], ["F", "1a", 0.5133, 0.5103, 0.014], ["F", "1a", 0.5436, 0.6185, 0.5002], ["F", "1a", 0.9816, 0.4865, 0.023]], "relaxed_in": "r²SCAN", "starting_structure": "a guess, made by putting other elements into another crystal's structure, with its cell estimated from like compounds, by learned potentials and a fit to DFT's volumes"}, "ground_state": {"method": "r²SCAN", "program": "dft", "energy_above_hull_meV_per_atom": 44, "band_gap_eV": 0.5, "band_gap_with_spin_orbit_eV": 0.46, "magnetic_order": "antiferromagnetic"}, "notes_on_the_results": {"notes": ["The gap with spin–orbit coupling is HSE06's, less the 0.04 eV that the coupling takes from the gap in r²SCAN on this structure."]}, "run_times": {"this_property": ["HSE06 single point with band energies (20 atoms, 12 k-points, bands at 7 k-points, spin-polarised): 45 s on 32 vCPUs (Intel Xeon)."]}}